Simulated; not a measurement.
{"reaction": "Pt(CH3)2(cod) + CH3CH(CH3)OH → Pt(CH3CH(CH3)O)(CH3)(cod) + CH4", "what": "Protolysis in the gas: the CH3CH(CH3)O of CH3CH(CH3)OH takes the place of CH3 on Pt, and that leaves with its H.", "abbreviations": {"cod": "1,5-cyclooctadiene, C8H12", "CH3CH(CH3)O": "isopropoxide"}, "about": "One reaction of two uncharged molecules in the gas. The first is a precursor for atomic layer or chemical vapour deposition, a fragment of one or the product of its earlier exchanges, and the other a co-reactant, etchant, by-product or radical that it may meet. Such reactions run where doses overlap, and are only analogues of those on a surface. The reaction was listed by rule, so the same pair may react faster in another way, and its molecules may never have been made. Each is taken as a monomer, though some, such as BH3 and many of Al's, dimerise. Formulas show which atoms are joined, and no multiple bonds.", "method": {"program": "PySCF 2.15.1, in Gaussian basis sets with density fitting. Elements beyond Kr have scalar-relativistic core potentials, and lighter ones no relativity.", "search": "The learned potential OrbMol-v2 searched each molecule's shapes, conformers and spins. It sought the path from random guesses with the bonds half made, and by drawing the free molecules together, and followed each saddle down on both sides. Isomers of one complex are taken to interconvert freely.", "structures": "The lowest few forms of each molecule and the lowest path's saddles were relaxed in ωB97X-D3(BJ), in def2-TZVP with def2-SVP on C and H. So were that path's intermediates, and the reactants' complex and the deepest one where the potential binds them by over 34 kJ/mol, in one whole spin. That functional also gave the harmonic vibrations (by finite differences), the dipoles, the Mayer bond orders and the Hirshfeld charges, whose free atoms are spherical, spin-restricted Hartree–Fock ones.", "energies": "Single points on those structures in def2-TZVPD, with no counterpoise correction. ωB97M-V is the main method, and each molecule has the spin that is lowest in it. Open shells are unrestricted, and so is a singlet saddle, pair's complex or molecule with a partly filled d shell, where ωB97X-D3(BJ) finds that lower. Those states were tested for stability only in that functional, from which the others start. The d⁰ molecules of Cr, Ru and Os were tested too, unless a doubt says otherwise, but are taken as open shells only where all four functionals prefer that by 8 kJ/mol or more, since exact exchange favours it. Other singlet molecules are restricted and untested. r²SCAN has no exact exchange, and usually puts barriers too low. Spin–orbit coupling is left out, but for the levels of free O, OH and halogen atoms, which are from separate first-order PBE0 runs in our DFT code.", "thermal_terms": "Ideal gases at 1 bar, of rigid rotors with unscaled harmonic vibrations, each in one conformer. The entropy of modes under about 100 cm⁻¹ is damped by Grimme's formula. All the methods share these terms.", "rates": "Transition-state theory from the free reactants over each saddle, with Eckart's tunnelling. That is in series with their meeting, as hard spheres 5 Å across, and with the products' parting, by detailed balance with such a meeting (or for a single product, with its falling apart at kT/h). They're forward rates, in the limit of high pressure, with any complex in a steady state. An error of 10 kJ/mol changes one eightfold at 300 °C. The shared entropies' error can be tenfold too, and isn't in the spread."}, "known_errors": ["Against measurements on small molecules, ωB97M-V missed three of our five marks. Its reaction enthalpies are off by 7 kJ/mol on average (8%) in 27 cases with no transition metal, which passed, and by 20 (24%) in 14 with one, which missed. Its 16 rates of abstraction are off threefold on average, which passed. Its 12 other rates are off twentyfold, and their changes between like cases by 106%, which missed. The worst are its only two of transition metals: Ti(NMe2)4 with NH3 is ten million times too slow, for no known reason, and Fe(CO)4 with H2, which changes spin, 20,000 times too fast. Its 20 activation energies are off by 7 kJ/mol (42%), which missed. In that order CCSD(T), which lacks that Ti case, is off by 6%, 16%, elevenfold, eightfold and 21%. Four more cases have no calculated rate. Nearly all the rates are of silanes and germanes, and none is of Mo, W, Ru, Rh or Ir, nor of an exchange between centres, a silylation, an addition to an oxo or a transfer of O.", "In 47 random cases with a rate, most of them small, a separate search from other random starts gave one over ten times higher in 1 (2%), by 300,000 times, and over ten times lower in 2.", "DFT refines only the potential's lowest saddle for a stage, unless that fails. "], "molecules": {"Pt(CH3)2(cod)": {"spin": "singlet", "reacting_bonds": ["Pt–C 2.06 Å, order 0.93"], "charges_e": ["Pt +0.36"], "dipole_D": 3.82, "symmetry_number": 2}, "CH3CH(CH3)OH": {"spin": "singlet", "reacting_bonds": ["H–O 0.96 Å, order 0.98"], "dipole_D": 1.7, "symmetry_number": 1}, "Pt(CH3CH(CH3)O)(CH3)(cod)": {"spin": "singlet", "reacting_bonds": ["Pt–O 1.97 Å, order 0.69"], "charges_e": ["Pt +0.44"], "dipole_D": 4.15, "symmetry_number": 1}, "CH4": {"spin": "singlet", "reacting_bonds": ["H–C 1.10 Å, order 1.00"], "dipole_D": 0.0, "symmetry_number": 12}}, "reaction_enthalpy_at_298_K_kJ_mol": {"ωB97M-V": -27.5, "PW6B95-D3(BJ)": -33.6, "PBE0-D3(BJ)": -27.0, "r²SCAN-D4": -40.1, "range": "13.1 kJ/mol, 41% of their mean size", "signs": "agree"}, "of_which_zero_point_kJ_mol": -1.9, "reaction_entropy_at_298_K_J_mol_K": -50.0, "ωB97M-V_reaction_free_energy_at_1_bar_kJ_mol": {"100 °C": -8.3, "200 °C": -2.4, "300 °C": 3.7, "400 °C": 10.0}, "paths": [{"whole_spin": "singlet", "tries": 232, "path": "The lowest found. A lower one may exist.", "stages": [{"saddle_between": "the reactants' complex and the products' complex, by descents on the potential, whose saddle is like this one", "imaginary_mode_cm-1": "1382i", "enthalpy_over_the_free_reactants_at_298_K_kJ_mol": {"ωB97M-V": 119.6, "PW6B95-D3(BJ)": 120.8, "PBE0-D3(BJ)": 112.4, "r²SCAN-D4": 102.2, "range": "18.6 kJ/mol, 16% of their mean size", "signs": "agree"}, "of_which_zero_point_kJ_mol": -7.0, "entropy_at_298_K_J_mol_K": -197.2, "parting": ["Pt–C 2.40 Å, order 0.49", "H–O 1.24 Å, order 0.40"], "forming": ["Pt–O 2.26 Å, order 0.29", "H–C 1.39 Å, order 0.49"], "charge_on_the_first_reactants_atoms_e": 0.18, "structure_Å": "Pt 0.00 0.00 0.00; C 0.75 -0.25 -2.27; H 1.57 -0.91 -2.59; H 0.61 0.55 -3.02; H -0.18 -0.85 -2.31; C -1.16 1.55 -0.66; H -2.23 1.37 -0.48; H -0.88 2.47 -0.14; H -1.02 1.70 -1.74; C -1.65 -0.96 0.79; H -2.57 -0.66 0.28; C -1.12 0.00 1.74; H -1.69 0.93 1.84; C -0.31 -0.33 2.97; H -0.98 -0.64 3.80; H 0.18 0.60 3.30; C 0.76 -1.40 2.72; H 0.36 -2.41 2.88; H 1.57 -1.28 3.46; C 1.37 -1.31 1.34; H 2.30 -0.75 1.23; C 0.96 -2.07 0.26; H 1.63 -2.12 -0.60; C -0.22 -3.02 0.25; H 0.08 -3.99 0.69; H -0.46 -3.22 -0.81; C -1.48 -2.47 0.95; H -1.48 -2.73 2.02; H -2.36 -2.97 0.52; C 3.35 2.94 -0.99; H 3.42 4.04 -1.05; H 4.18 2.56 -0.37; H 3.47 2.53 -2.01; C 2.01 2.50 -0.40; H 1.20 2.90 -1.04; C 1.81 3.04 1.02; H 0.85 2.69 1.43; H 1.81 4.15 1.03; H 2.62 2.68 1.67; O 1.95 1.09 -0.37; H 1.44 0.52 -1.33"}], "lowest_complexes_found": [{"what": "the reactants' complex", "enthalpy_over_the_free_reactants_at_298_K_kJ_mol": {"ωB97M-V": -30.6, "PW6B95-D3(BJ)": -29.3, "PBE0-D3(BJ)": -29.5, "r²SCAN-D4": -29.5, "range": "1.3 kJ/mol, 4% of their mean size", "signs": "agree"}, "entropy_at_298_K_J_mol_K": -167.3, "parting": ["Pt–C 2.06 Å, order 0.99", "H–O 0.97 Å, order 0.87"], "forming": ["Pt–O 3.40 Å, order 0.07", "H–C 2.77 Å, order 0.00"], "charge_on_the_first_reactants_atoms_e": 0.04}]}], "rates": {"°C": [100, 200, 300, 400], "log10_rate_constant_cm3_per_molecule_and_s": {"ωB97M-V": [-32.9, -29.5, -27.3, -25.6], "PW6B95-D3(BJ)": [-33.1, -29.7, -27.4, -25.7], "PBE0-D3(BJ)": [-31.9, -28.7, -26.6, -25.1], "r²SCAN-D4": [-30.4, -27.6, -25.7, -24.3], "range": [2.7, 2.1, 1.7, 1.4]}, "ωB97M-V_log10_chance_per_collision": [-23.4, -20.1, -17.9, -16.3], "ωB97M-V_limited_at_300_°C_by": "a saddle", "ωB97M-V_tunnelling_factor_at_the_highest_saddle": [4.7, 2.4, 1.7, 1.5]}, "run_times": ["search over shapes, conformers and spins, with the learned potential OrbMol-v2, 2 runs (29 to 36 atoms): 180 to 306 s each on 16 vCPUs (AMD EPYC).", "ωB97X-D3(BJ) relaxations and vibrations, and single points in four functionals, in PySCF (29 atoms): 2,460 s on 8 vCPUs (AMD EPYC).", "search over shapes, conformers and spins, with the learned potential OrbMol-v2, 2 runs (5 to 12 atoms): 9 to 19 s each on 4 vCPUs (AMD EPYC, Intel Xeon).", "ωB97X-D3(BJ) relaxations and vibrations, and single points in four functionals, in PySCF, 2 runs (5 to 12 atoms): 15 to 201 s each on 4 vCPUs (AMD EPYC).", "ωB97X-D3(BJ) relaxations and vibrations, and single points in four functionals, in PySCF (36 atoms): 6,598 s on 16 vCPUs (AMD EPYC).", "search for a reaction's path, with the learned potential OrbMol-v2, 2 runs (41 atoms): 3,122 to 3,709 s each on 16 vCPUs (AMD EPYC).", "ωB97X-D3(BJ) saddle search and vibrations, and single points in four functionals, in PySCF (41 atoms): 7,830 s on 16 vCPUs (AMD EPYC).", "ωB97X-D3(BJ) relaxation of a complex, its vibrations, and single points in four functionals, in PySCF (41 atoms): 9,425 s on 16 vCPUs (AMD EPYC)."]}